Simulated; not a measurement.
{"material": "Pca2₁ Bi₂MoO₆(100) on F-43m ZnS(100)", "family": "junctions of semiconductors and insulators", "design": {"substrate": "ZnS", "film": "Bi2MoO6", "fit": 1}, "method": "One abrupt interface between two stoichiometric slabs in vacuum, at 0 K, with the film strained to the substrate. Indices are on the axes of each space group's standard setting. Each crystal was relaxed beforehand in r²SCAN+rVV10 in VASP. The learned potential PET-MAD ranked its faces and endings, and with D3 chose the arrangement, and but for magnetic metals and some other magnets set the film's thinning and inner displacements and each slab's far face, which DFT holds as they are. r²SCAN+rVV10 in our DFT code (PAW, 480 eV, dipole correction) relaxed up to 6 Å on each side of the interface, and the same atoms of each slab alone, for up to three pairs of endings. The values are those of the pair with the highest work of separation less the cost of its two cuts, which is the potential's less what the bare slabs gain in DFT. Band edges are those of the unstrained bulk crystals in HSE06, plus any spin–orbit shift from r²SCAN in VASP, lined up by the atoms' potentials in each slab's middle, and followed to the interface along any field there.", "check_against_measurements": {"summary": "The valence offsets were compared with published measurements on 103 pairs, whatever face was measured, and the conduction offsets on 40, many of them derived from measured gaps. They were 0.91 and 0.93 eV off (root mean square). Half of the valence offsets were within 0.38 eV, but 19 missed by over 1 eV, and the worst by 3.9 eV. Sorted afterwards, those with a face that is said to be made neutral by a partly filled plane, or with a warning of a field, did no better than predicting no change, and those with a gap of over 6 eV were about 1.2 eV off. The work and the dipole are unchecked. About a fifth of the library was added after this comparison: most of its magnets, ordered alloys and semimetals, every crystal of over 24 atoms, and those with Pr, Nd or a noble gas.", "properties": {"valence offset": {"bar": "missed, with a mean error in a change of 0.92 eV, against a bar of 0.35 and 1.76 for predicting no change", "least_change_taken_as_resolved": "0.95 eV"}, "conduction offset": {"bar": "missed, with a mean error in a change of 0.70 eV, against a bar of 0.35 and 1.42 for predicting no change", "least_change_taken_as_resolved": "0.95 eV"}}}, "known_limit": "Our DFT code often warns that a k-mesh, which is shifted off Γ, lacks the crystal's symmetry. For 107 bulk crystals with that warning, the HSE06 gaps were within 0.1 eV of VASP's. Its effect on the slabs is untested.", "warnings": ["Only those faces of Bi₂MoO₆ that have small cells were tried, so it may have one of lower energy.", "Nothing tests how far the two crystals would react in time, or whether this interface could be grown. Other faces, endings or oxygen contents can give very different values."], "caution": "Some of these results are doubtful; see the notes after them.", "substrate": {"formula": "ZnS", "space_group": "F-43m", "lattice_lengths_A": [5.37, 5.37, 5.37], "face": "(100)", "cells_in_the_ending": 2, "outer_planes_before_relaxing": "S, Zn₂ at 1.3 Å, S₂ at 2.7 Å", "on_the_relaxed_bare_face": "each element's outermost atom lies at a depth of 0.0 Å for S and 1.6 Å for Zn", "hse06_gap_eV": 3.4, "r2scan_rvv10_gap_without_spin_orbit_coupling_eV": 2.7, "spin_orbit_coupling_included": true, "bare_ionisation_energy_eV": 8.08, "bare_electron_affinity_eV": 4.68}, "film": {"formula": "Bi2MoO6", "space_group": "Pca2_1", "lattice_lengths_A": [5.474, 16.184, 5.473], "face": "(100)", "cells_in_the_ending": 1, "outer_planes_before_relaxing": "O₃, O at 0.6 Å, Bi₂O₂ at 1.4 Å, Bi₂Mo₂ at 1.7 Å (the cut goes through a plane of O₆, and leaves it partly filled, with O₃)", "on_the_relaxed_bare_face": "each element's outermost atom lies at a depth of 0.0 Å for O, 1.0 Å for Bi and 1.2 Å for Mo", "note": "The lattice lengths are the unstrained crystal's, and the bare levels the strained film's.", "hse06_gap_eV": 3.05, "r2scan_rvv10_gap_without_spin_orbit_coupling_eV": 2.25, "spin_orbit_coupling_included": true, "bare_ionisation_energy_eV": 7.97, "bare_electron_affinity_eV": 4.92}, "fit": "1 cell of Bi₂MoO₆(100) on 6 of ZnS(100), with [001] along [001], in 86.5 Å² and 210 atoms; the film is strained by −0.4% and −1.9% in the plane and +0.9% along its normal", "values": {"valence_offset_eV": -1.21, "conduction_offset_eV": -1.57, "work_of_separation_J_per_m2": 1.07, "shortest_distance_across_A": 1.95, "interface_dipole_eV": -1.32, "alignment": "staggered (type II), with the lower conduction edge in Bi₂MoO₆ and the higher valence edge in ZnS"}, "standard_errors": {"work_of_separation_J_per_m2": 0.16, "valence_offset_eV": 0.32, "conduction_offset_eV": 0.32, "interface_dipole_eV": 0.58}, "definitions": {"valence_offset_eV": "The film's valence edge less the substrate's.", "conduction_offset_eV": "The film's conduction edge less the substrate's.", "work_of_separation_J_per_m2": "The energy to part the interface into two relaxed slabs, with the film still strained.", "shortest_distance_across_A": "The shortest distance between an atom of the substrate and one of the film.", "interface_dipole_eV": "How far joining raises the film's levels against the substrate's, from where a common vacuum level puts them.", "standard_errors": "Rough allowances for tied endings, a field in a slab, charge in r²SCAN's bands or a semimetal's gap on the k-mesh. They aren't statistical, and leave out the method's own error."}, "search": ["the learned potential PET-MAD, with D3's dispersion, relaxed 96 placings of 6 pairs of endings, and has a work of separation of 0.95 J/m² for this one", "ZnS(100) is made neutral by a partly filled outer plane, and ends, before relaxing and in 2 cells of its face, in S, Zn₂ at 1.3 Å, S₂ at 2.7 Å", "Bi₂MoO₆ ends, before relaxing and in one cell of its face, in O₃, O at 0.6 Å, Bi₂O₂ at 1.4 Å, Bi₂Mo₂ at 1.7 Å (the cut goes through a plane of O₆, and leaves it partly filled, with O₃)"], "other_endings": ["in the same DFT with ZnS ending in Zn, S₂ at 1.3 Å, Zn₂ at 2.7 Å, which ranks 0.02 J/m² behind: valence offset −1.84 eV, conduction offset −2.20 eV, dipole −0.17 eV and work of separation 0.75 J/m², with a bare ionisation energy of 6.30 eV for ZnS and O–Zn nearest across (its joined cell's furthest atom, of O, moved 1.22 Å; less sure, for a rearranged joined cell and a rearranged bare slab)", "in the same DFT with ZnS ending in Zn, S₂ at 1.3 Å, Zn₂ at 2.7 Å and Bi₂MoO₆ ending in another arrangement of the same planes, which ranks 0.05 J/m² behind: valence offset −2.04 eV, conduction offset −2.40 eV, dipole −0.71 eV and work of separation 0.72 J/m², with a bare ionisation energy of 6.30 eV for ZnS, a bare ionisation energy of 7.63 eV for Bi₂MoO₆ and O–Zn nearest across (its joined cell's furthest atom, of O, moved 1.25 Å; less sure, for a rearranged joined cell)", "another pair of endings ties with the first, in this ranking or in the potential's alone, so its values could have come first"], "bonding": "shortest distance across 1.95 Å (O–Zn, the film's atom first); contacts within 1.17 times their covalent radii and 0.7 Å of both atoms' shortest: O–Zn 6.9 per nm² at 1.95–2.08 Å, Mo–S 2.3 per nm² at 2.48–2.57 Å, Bi–S 3.5 per nm² at 2.66–2.84 Å", "structure": {"cell_A": [[3.798, 3.798, 0.0], [-11.392, 11.392, 0.0], [0.0, 0.0, 51.84]], "symbols": "S Zn Zn S S Zn Zn S S Zn Zn S S Zn Zn S S Zn Zn S S Zn Zn S S Zn Zn S S Zn Zn S S Zn Zn S S Zn Zn S S Zn Zn S S Zn Zn S S Zn Zn S S Zn Zn S S Zn Zn S S Zn Zn S S Zn Zn S S Zn Zn S S Zn Zn S S Zn Zn S S Zn Zn S O O O O O O Bi Bi Mo Mo Bi Bi O O O O O O O O O O O O Bi Bi Mo Mo Bi Bi O O O O O O O O O O O O Bi Bi Mo Mo Bi Bi O O O O O O O O O O O O Bi Bi Mo Mo Bi Bi O O O O O O O O O O O O Bi Bi Mo Mo Bi Bi O O O O O O O O O O O O Bi Bi Mo Mo Bi Bi O O O O O O O O O O O O Bi Bi Mo Mo Bi Bi O O O O O O", "substrate_atoms": 84, "positions_from_the_learned_potential_A": [[-0.0, 1.9, 6.56], [-0.0, 0.45, 8.17], [-0.0, 3.35, 8.17], [1.89, 3.8, 9.43], [-1.9, 3.8, 9.43], [-9.47, 13.29, 10.78], [1.87, 5.7, 10.79], [-0.0, 1.9, 12.11], [-0.0, 5.7, 12.14], [-3.8, 3.8, 13.47], [0.0, 3.8, 13.47], [1.9, 3.8, 14.81], [-1.9, 3.8, 14.81], [1.9, 1.9, 16.15], [-1.9, 1.9, 16.15], [0.0, 1.9, 17.49], [0.0, 5.7, 17.49], [-3.8, 3.8, 18.84], [0.0, 3.8, 18.84], [1.89, 3.8, 20.17], [-1.9, 3.86, 20.17], [-1.86, 5.68, 21.65], [-1.9, 1.96, 21.47], [-0.02, 1.88, 22.82], [0.11, 5.72, 22.91], [3.6, 3.71, 24.11], [0.46, 3.74, 24.15], [-1.44, 3.96, 25.38], [-3.8, 5.7, 6.56], [-3.8, 4.25, 8.17], [-3.8, 7.15, 8.17], [-1.9, 7.6, 9.43], [-5.7, 7.6, 9.43], [-1.88, 5.7, 10.78], [-1.93, 9.5, 10.79], [-3.8, 5.7, 12.11], [-3.8, 9.49, 12.14], [-7.6, 7.6, 13.47], [-3.8, 7.6, 13.47], [-1.9, 7.6, 14.81], [-5.7, 7.6, 14.81], [-1.9, 5.7, 16.15], [-1.9, 9.49, 16.15], [-3.8, 5.7, 17.49], [-3.8, 9.49, 17.49], [-7.6, 7.6, 18.84], [-3.8, 7.6, 18.84], [-1.9, 7.56, 20.22], [-5.69, 7.54, 20.18], [-5.75, 9.47, 21.47], [-5.64, 5.65, 21.57], [-3.78, 5.62, 23.02], [-3.85, 9.52, 22.81], [-3.56, 3.71, 24.5], [-4.3, 7.64, 23.99], [-6.05, 7.74, 25.33], [-7.6, 9.49, 6.56], [-7.6, 8.05, 8.17], [-7.6, 10.94, 8.17], [-5.7, 11.4, 9.43], [-9.5, 11.4, 9.43], [-5.67, 9.5, 10.78], [-5.72, 13.29, 10.79], [-7.6, 9.49, 12.11], [-7.6, 13.29, 12.14], [-7.6, 15.19, 13.47], [-7.6, 11.39, 13.47], [-5.7, 11.39, 14.81], [-9.49, 11.39, 14.81], [-5.7, 9.49, 16.15], [-5.7, 13.29, 16.15], [-7.6, 9.49, 17.49], [-7.6, 13.29, 17.49], [-0.0, 0.0, 18.84], [-7.6, 11.39, 18.84], [-5.69, 11.39, 20.15], [-9.49, 11.42, 20.11], [1.87, 1.87, 21.5], [-9.45, 9.55, 21.44], [-7.63, 9.53, 22.84], [-7.55, 13.28, 22.71], [-4.19, 11.38, 24.16], [-7.41, 11.47, 24.14], [-9.53, 11.62, 25.13], [-2.57, 8.59, 45.28], [-8.14, 9.12, 45.12], [-2.06, 3.49, 45.03], [0.78, 0.85, 44.86], [1.41, 3.51, 44.6], [-5.88, 7.41, 44.48], [-1.77, 1.9, 43.71], [-6.28, 9.53, 44.36], [-2.07, 9.49, 43.93], [1.77, 1.9, 43.92], [-9.56, 9.67, 43.63], [-2.02, 5.29, 43.97], [-8.0, 12.44, 43.97], [-4.23, 4.96, 43.54], [-3.34, 9.14, 42.73], [3.08, 3.34, 42.59], [0.08, 5.75, 42.7], [-7.42, 9.66, 42.55], [-5.59, 11.63, 42.48], [-1.84, 3.87, 42.37], [0.98, 1.71, 42.3], [-5.09, 6.96, 41.99], [-2.35, 6.83, 41.68], [-9.73, 10.63, 41.38], [-0.12, 7.49, 41.29], [-7.45, 11.4, 41.15], [0.02, 0.06, 41.08], [-3.86, 7.71, 41.02], [-3.88, 11.46, 41.03], [-0.1, 3.86, 40.91], [-4.75, 9.3, 40.62], [-1.01, 1.57, 40.7], [-8.31, 14.09, 39.96], [-2.23, 8.79, 39.93], [0.02, 5.88, 39.78], [-7.51, 9.72, 39.75], [-5.61, 11.61, 39.66], [-1.85, 3.98, 39.65], [-4.15, 6.92, 39.46], [-10.25, 12.19, 39.35], [0.95, 3.51, 38.71], [-6.59, 7.38, 38.62], [-2.0, 2.02, 38.43], [-5.76, 9.65, 38.4], [-5.71, 5.78, 38.37], [1.88, 1.98, 38.27], [-9.43, 9.54, 38.22], [-1.88, 5.71, 38.2], [-7.92, 12.48, 37.98], [-4.19, 4.82, 37.93], [-3.08, 8.8, 37.29], [3.0, 3.53, 37.16], [0.07, 5.84, 36.98], [-7.48, 9.67, 36.97], [-5.58, 11.57, 36.89], [-1.82, 3.94, 36.89], [1.1, 1.64, 36.7], [-4.98, 6.9, 36.58], [-2.29, 6.73, 35.94], [-9.81, 10.57, 35.88], [-3.77, 3.81, 35.67], [-7.53, 11.43, 35.64], [-0.02, 0.08, 35.6], [-3.81, 7.68, 35.5], [-7.65, 7.75, 35.46], [-0.1, 3.92, 35.44], [-4.7, 9.28, 35.25], [-0.95, 1.61, 35.15], [-8.35, 14.09, 34.51], [-2.25, 8.81, 34.42], [0.04, 5.88, 34.21], [-7.51, 9.71, 34.2], [-5.61, 11.61, 34.14], [-1.85, 3.98, 34.12], [-4.15, 6.92, 33.93], [-10.25, 12.19, 33.83], [0.95, 3.51, 33.19], [-6.59, 7.38, 33.1], [-2.0, 2.02, 32.9], [-5.76, 9.65, 32.88], [-5.71, 5.78, 32.84], [1.88, 1.98, 32.74], [-9.43, 9.54, 32.7], [-1.88, 5.71, 32.68], [-7.92, 12.48, 32.46], [-4.19, 4.82, 32.4], [-3.08, 8.8, 31.77], [3.0, 3.53, 31.64], [0.1, 5.82, 31.46], [-7.49, 9.7, 31.45], [-5.62, 11.57, 31.35], [-1.8, 3.93, 31.32], [1.09, 1.66, 31.19], [-4.97, 6.93, 31.05], [-2.26, 6.66, 30.45], [-9.84, 10.59, 30.23], [-0.0, 7.56, 30.15], [-7.53, 11.45, 30.09], [3.74, 3.83, 30.05], [-3.74, 7.6, 29.96], [-7.65, 7.79, 29.94], [-0.14, 3.84, 29.87], [-4.59, 9.25, 29.56], [-0.83, 1.59, 29.44], [-8.55, 14.09, 29.08], [-2.05, 8.49, 28.63], [-0.09, 5.8, 28.69], [-7.44, 9.69, 28.69], [-5.64, 11.62, 28.54], [-1.94, 3.9, 28.51], [-4.15, 6.8, 28.46], [-9.97, 12.07, 27.85], [0.83, 3.23, 27.47], [-6.64, 7.27, 27.91], [1.67, 5.91, 27.22], [-5.59, 9.48, 27.57], [-2.02, 9.53, 27.12], [1.98, 2.01, 26.87], [-9.3, 9.31, 26.83], [-1.86, 5.85, 27.22], [-7.6, 13.32, 26.85], [-4.31, 5.41, 26.27], [-3.22, 8.65, 26.19], [-0.11, 6.53, 26.16], [-5.8, 11.55, 25.3], [2.05, 3.32, 25.2]], "relaxed_positions_A": [[-0.0, 1.9, 6.56], [-0.0, 0.45, 8.17], [-0.0, 3.35, 8.17], [1.89, 3.8, 9.43], [-1.9, 3.8, 9.43], [-9.47, 13.29, 10.78], [1.87, 5.7, 10.79], [-0.0, 1.9, 12.11], [-0.0, 5.7, 12.14], [-3.8, 3.8, 13.47], [0.0, 3.8, 13.47], [1.9, 3.8, 14.81], [-1.9, 3.8, 14.81], [1.9, 1.9, 16.15], [-1.9, 1.9, 16.15], [0.0, 1.9, 17.49], [0.0, 5.7, 17.49], [-3.8, 3.8, 18.84], [0.0, 3.8, 18.84], [1.9, 3.8, 20.19], [-1.89, 3.86, 20.18], [-1.85, 5.69, 21.65], [-1.87, 1.96, 21.47], [-0.01, 1.87, 22.85], [0.13, 5.69, 22.92], [3.61, 3.71, 24.18], [0.51, 3.71, 24.2], [-1.44, 3.97, 25.38], [-3.8, 5.7, 6.56], [-3.8, 4.25, 8.17], [-3.8, 7.15, 8.17], [-1.9, 7.6, 9.43], [-5.7, 7.6, 9.43], [-1.88, 5.7, 10.78], [-1.93, 9.5, 10.79], [-3.8, 5.7, 12.11], [-3.8, 9.49, 12.14], [-7.6, 7.6, 13.47], [-3.8, 7.6, 13.47], [-1.9, 7.6, 14.81], [-5.7, 7.6, 14.81], [-1.9, 5.7, 16.15], [-1.9, 9.49, 16.15], [-3.8, 5.7, 17.49], [-3.8, 9.49, 17.49], [-7.6, 7.6, 18.84], [-3.8, 7.6, 18.84], [-1.89, 7.58, 20.24], [-5.7, 7.56, 20.19], [-5.75, 9.46, 21.5], [-5.64, 5.68, 21.59], [-3.77, 5.66, 23.03], [-3.85, 9.5, 22.81], [-3.55, 3.73, 24.42], [-4.05, 7.67, 24.19], [-6.0, 7.69, 25.33], [-7.6, 9.49, 6.56], [-7.6, 8.05, 8.17], [-7.6, 10.94, 8.17], [-5.7, 11.4, 9.43], [-9.5, 11.4, 9.43], [-5.67, 9.5, 10.78], [-5.72, 13.29, 10.79], [-7.6, 9.49, 12.11], [-7.6, 13.29, 12.14], [-7.6, 15.19, 13.47], [-7.6, 11.39, 13.47], [-5.7, 11.39, 14.81], [-9.49, 11.39, 14.81], [-5.7, 9.49, 16.15], [-5.7, 13.29, 16.15], [-7.6, 9.49, 17.49], [-7.6, 13.29, 17.49], [0.0, 0.0, 18.84], [-7.6, 11.39, 18.84], [-5.7, 11.39, 20.18], [-9.49, 11.41, 20.14], [1.89, 1.87, 21.52], [-9.46, 9.54, 21.46], [-7.64, 9.53, 22.89], [-7.54, 13.29, 22.79], [-4.15, 11.35, 24.16], [-7.41, 11.46, 24.2], [-9.54, 11.7, 25.21], [-2.6, 8.57, 45.14], [-8.17, 9.1, 44.98], [-2.09, 3.47, 44.89], [0.75, 0.83, 44.72], [1.38, 3.49, 44.46], [-5.92, 7.39, 44.34], [-1.8, 1.88, 43.57], [-6.31, 9.51, 44.22], [-2.1, 9.47, 43.79], [1.74, 1.88, 43.78], [-9.59, 9.65, 43.49], [-2.05, 5.28, 43.83], [-8.03, 12.42, 43.83], [-4.26, 4.94, 43.4], [-3.37, 9.13, 42.59], [3.05, 3.32, 42.45], [0.05, 5.73, 42.56], [-7.45, 9.64, 42.41], [-5.62, 11.61, 42.34], [-1.87, 3.85, 42.23], [0.95, 1.69, 42.16], [-5.12, 6.94, 41.85], [-2.39, 6.81, 41.54], [-9.76, 10.61, 41.24], [-0.15, 7.47, 41.15], [-7.48, 11.38, 41.01], [-0.01, 0.04, 40.94], [-3.89, 7.7, 40.88], [-3.91, 11.45, 40.89], [-0.13, 3.84, 40.77], [-4.78, 9.29, 40.48], [-1.04, 1.56, 40.56], [-8.34, 14.07, 39.82], [-2.27, 8.77, 39.79], [-0.01, 5.86, 39.64], [-7.54, 9.7, 39.61], [-5.64, 11.59, 39.52], [-1.88, 3.96, 39.51], [-4.19, 6.9, 39.32], [-10.28, 12.17, 39.21], [0.92, 3.5, 38.57], [-6.63, 7.37, 38.48], [-2.03, 2.0, 38.29], [-5.79, 9.63, 38.26], [-5.74, 5.76, 38.23], [1.85, 1.96, 38.13], [-9.47, 9.52, 38.09], [-1.91, 5.69, 38.06], [-7.95, 12.46, 37.84], [-4.22, 4.8, 37.79], [-3.11, 8.78, 37.15], [2.97, 3.51, 37.02], [0.04, 5.82, 36.84], [-7.51, 9.65, 36.83], [-5.61, 11.55, 36.75], [-1.85, 3.92, 36.75], [1.07, 1.62, 36.56], [-5.01, 6.88, 36.44], [-2.32, 6.71, 35.8], [-9.85, 10.55, 35.74], [-3.81, 3.79, 35.53], [-7.56, 11.41, 35.5], [-0.05, 0.06, 35.46], [-3.84, 7.66, 35.36], [-7.69, 7.73, 35.32], [-0.13, 3.9, 35.3], [-4.74, 9.27, 35.11], [-0.98, 1.6, 35.01], [-8.38, 14.07, 34.37], [-2.28, 8.79, 34.28], [0.01, 5.86, 34.07], [-7.55, 9.69, 34.06], [-5.64, 11.59, 34.0], [-1.88, 3.96, 33.98], [-4.19, 6.9, 33.79], [-10.28, 12.17, 33.69], [0.92, 3.5, 33.05], [-6.63, 7.37, 32.96], [-2.03, 2.0, 32.76], [-5.79, 9.63, 32.74], [-5.74, 5.76, 32.7], [1.85, 1.96, 32.6], [-9.47, 9.52, 32.56], [-1.91, 5.69, 32.54], [-7.95, 12.46, 32.32], [-4.22, 4.8, 32.27], [-3.11, 8.78, 31.63], [2.97, 3.51, 31.5], [0.05, 5.82, 31.35], [-7.51, 9.7, 31.34], [-5.62, 11.57, 31.22], [-1.84, 3.91, 31.22], [1.08, 1.59, 31.04], [-5.03, 6.91, 30.95], [-2.41, 6.61, 30.23], [-9.89, 10.52, 30.17], [-0.01, 7.56, 30.02], [-7.57, 11.44, 29.97], [3.74, 3.86, 29.94], [-3.87, 7.62, 29.83], [-7.65, 7.79, 29.82], [-0.14, 3.81, 29.75], [-4.69, 9.31, 29.6], [-0.87, 1.62, 29.41], [-8.57, 14.19, 28.87], [-2.11, 8.47, 28.44], [-0.12, 5.78, 28.62], [-7.45, 9.7, 28.59], [-5.7, 11.68, 28.48], [-1.98, 3.88, 28.46], [-4.48, 7.02, 28.3], [-9.97, 12.07, 28.0], [0.7, 3.16, 27.47], [-7.19, 6.85, 27.62], [1.65, 5.89, 27.13], [-5.47, 9.68, 27.48], [-2.06, 9.45, 26.89], [2.0, 2.03, 27.0], [-9.25, 9.35, 26.78], [-1.89, 5.88, 27.17], [-7.57, 13.24, 26.84], [-4.23, 5.5, 26.22], [-2.97, 8.35, 25.83], [-0.14, 6.59, 26.12], [-5.77, 11.44, 25.36], [2.08, 3.35, 25.33]], "largest_force_eV_per_A": 0.056}, "notes_on_the_results": {"warnings": ["ZnS's bare levels, and so the dipole, are those of its partly filled plane, and may be far from a real surface's. So may the line-up, where the crystals hardly bond.", "Bi₂MoO₆'s bare levels, and so the dipole, are those of its partly filled plane, and may be far from a real surface's. So may the line-up, where the crystals hardly bond.", "The joined cell has rearranged, moving an atom of O in Bi₂MoO₆ by 2.0 Å, and another search could end elsewhere.", "Alone, the slab of Bi₂MoO₆ has rearranged, moving an atom of O by 1.6 Å. Its bare levels are that slab's, and the work is measured against it."]}, "run_times": ["structure search with the learned potential PET-MAD and D3 (210 atoms): 1,692 s on 16 vCPUs (AMD EPYC).", "r²SCAN+rVV10 potentials and edges of a bulk crystal in our DFT code, 2 runs (2 to 36 atoms): 4 to 11 s each on 16 vCPUs (AMD EPYC).", "HSE06 band edges of a bulk crystal in our DFT code (2 atoms): 9 s on 16 vCPUs (Intel Xeon).", "HSE06 band edges of a bulk crystal in our DFT code (36 atoms): 47 s on 60 vCPUs (AMD EPYC).", "r²SCAN+rVV10 relaxation of a slab in our DFT code, 7 runs (84 to 210 atoms): 38 to 1,453 s each on 16 vCPUs (AMD EPYC, Intel Xeon).", "r²SCAN+rVV10 single point of a slab in our DFT code, 7 runs (84 to 210 atoms): 40 to 395 s each on 16 vCPUs (AMD EPYC, Intel Xeon)."]}